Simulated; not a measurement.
{"series": "Ru at the Σ9 (114)[1-10] symmetric tilt boundary of fcc metals", "what_changes": "the host", "about": "These values are gathered from the members' own records, and the series may have further members that aren't given here. A pair of members is compared in the methods that have both. The methods disagree on it if two put it in opposite orders, each by more than any stated margin, and it's otherwise too close to tell if one is within that margin. Signs are counted likewise. A percentage is null where the mean size is within the margin. Agreement between methods doesn't show that they're right.", "quantities": [{"quantity": "segregation energy, in eV: the guest's lowest form at the boundary less its lowest in the bulk, so negative where it's bound", "methods_and_checks": ["r²SCAN relaxations, from a learned potential's search, with the other methods as single points on those structures, scaled to their own lattices. They're at 0 K, with one guest in a small periodic cell. In our tests on 14 cases in metals, twice the area moved the lowest segregation energy by 0.04 eV on average (6% of the mean size, and at most 0.20 eV), and the change in the work of separation by 0.05 eV on average (5% of the mean size, and at most 0.39 eV). Harder searches on other potentials found a form over 0.05 eV lower, in the bulk or at the boundary, in none of 40 random cases, and on the faces in 1 of 40. This sort missed its lab check, of segregation energies in metals. Differences between guests' enthalpies in one metal were off by 0.43 eV, or 139% of their measured size. The median of three of our higher-energy boundaries stood for a polycrystal. Ours is the lowest site's energy at 0 K, while a measurement is made hot, and averages over many sites."], "members": [{"member": "Cu", "r²SCAN": -0.22, "PBEsol": -0.22, "RPBE": -0.11}, {"member": "Rh", "r²SCAN": -0.06, "PBEsol": -0.06, "RPBE": -0.04}, {"member": "Ir", "r²SCAN": 0.0, "PBEsol": 0.0, "RPBE": 0.0}], "agreement": {"margin": 0.05, "all methods": {"on_each_member's_sign": {"agree": 1, "disagree": 0, "too_close_to_tell": 2}, "on_each_pair's_order": {"agree": 2, "disagree": 0, "too_close_to_tell": 1}}, "PBEsol against r²SCAN": {"on_each_member's_sign": {"agree": 2, "disagree": 0, "too_close_to_tell": 1}, "on_each_pair's_order": {"agree": 3, "disagree": 0}, "mean_difference": 0.0, "mean_absolute_difference_as_percent_of_the_mean_size": 0.0, "mean_absolute_difference_in_changes_between_members_as_percent_of_their_mean_size": 0.0}, "RPBE against r²SCAN": {"on_each_member's_sign": {"agree": 1, "disagree": 0, "too_close_to_tell": 2}, "on_each_pair's_order": {"agree": 2, "disagree": 0, "too_close_to_tell": 1}, "mean_difference": 0.0433, "mean_absolute_difference_as_percent_of_the_mean_size": 46.4, "mean_absolute_difference_in_changes_between_members_as_percent_of_their_mean_size": 50.0}}}, {"quantity": "change in the ideal work of separation, in eV for each guest, when the boundary is parted into two free faces, with the guest in its lowest form on or just under either face", "methods_and_checks": ["r²SCAN relaxations, from a learned potential's search, with the other methods as single points on those structures, scaled to their own lattices. They're at 0 K, with one guest in a small periodic cell. In our tests on 14 cases in metals, twice the area moved the lowest segregation energy by 0.04 eV on average (6% of the mean size, and at most 0.20 eV), and the change in the work of separation by 0.05 eV on average (5% of the mean size, and at most 0.39 eV). Harder searches on other potentials found a form over 0.05 eV lower, in the bulk or at the boundary, in none of 40 random cases, and on the faces in 1 of 40. This sort passed its lab check, of the sign of a guest's effect on cohesion in metals. Most of those measurements are loose, and the size of the change is unchecked."], "members": [{"member": "Cu", "r²SCAN": 0.37, "PBEsol": 0.44, "RPBE": 0.4}, {"member": "Rh", "note": "In r²SCAN, on the faces, the cell without the guest is magnetic, which may be an artefact. So its faces are metastable, and the value of a guest that disturbs them is unsure by up to about 0.5 eV.", "r²SCAN": -0.05, "PBEsol": -0.05, "RPBE": -0.06}, {"member": "Ir", "note": "The parted cell's thin grains or its second boundary changed as it relaxed. ", "r²SCAN": -0.11, "PBEsol": -0.1, "RPBE": -0.1}], "agreement": {"margin": 0.05, "all methods": {"on_each_member's_sign": {"agree": 2, "disagree": 0, "too_close_to_tell": 1}, "on_each_pair's_order": {"agree": 2, "disagree": 0, "too_close_to_tell": 1}}, "PBEsol against r²SCAN": {"on_each_member's_sign": {"agree": 2, "disagree": 0, "too_close_to_tell": 1}, "on_each_pair's_order": {"agree": 2, "disagree": 0, "too_close_to_tell": 1}, "mean_difference": 0.0267, "mean_absolute_difference_as_percent_of_the_mean_size": 15.1, "mean_absolute_difference_in_changes_between_members_as_percent_of_their_mean_size": 14.6}, "RPBE against r²SCAN": {"on_each_member's_sign": {"agree": 2, "disagree": 0, "too_close_to_tell": 1}, "on_each_pair's_order": {"agree": 2, "disagree": 0, "too_close_to_tell": 1}, "mean_difference": 0.01, "mean_absolute_difference_as_percent_of_the_mean_size": 9.4, "mean_absolute_difference_in_changes_between_members_as_percent_of_their_mean_size": 8.3}}}]}